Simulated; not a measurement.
{"material": "I4/mmm ZrAl₃(001) on P6₃/mmc MoSe₂(0001)", "family": "metals on semiconductors and insulators", "design": {"substrate": "MoSe2", "film": "ZrAl3", "fit": 1}, "method": "One abrupt interface between two stoichiometric slabs in vacuum, at 0 K, with the film strained to the substrate. Indices are on the axes of each space group's standard setting. Each crystal was relaxed beforehand in r²SCAN+rVV10 in VASP. The learned potential PET-MAD ranked its faces and endings, and with D3 chose the arrangement, and but for magnetic metals and some other magnets set the film's thinning and inner displacements and each slab's far face, which DFT holds as they are. r²SCAN+rVV10 in our DFT code (PAW, 480 eV, dipole correction) relaxed up to 6 Å on each side of the interface, and the same atoms of each slab alone, for up to three pairs of endings. The values are those of the pair with the highest work of separation less the cost of its two cuts, which is the potential's less what the bare slabs gain in DFT. Band edges are those of the unstrained bulk crystals in HSE06, plus any spin–orbit shift from r²SCAN in VASP, lined up by the atoms' potentials in each slab's middle, and followed to the interface along any field there.", "check_against_measurements": {"summary": "The barriers were compared with published measurements on 249 pairs, whatever face was measured and with a pair's two barriers related by its measured gap, and were 0.45 eV off for electrons and 0.53 for holes (root mean square), with the largest misses on wide gaps. Their differences between two substrates under one metal beat predicting none, though for electrons only narrowly without the gaps of over 5 eV, but those between two metals on one substrate didn't: they were 0.44 eV off against 0.38, though 70% of those measured at 0.2 eV or more had the right sign. The works were compared with those of 62 pairs, mostly from liquid drops on ceramics or glass and then raised by 28% (the median by which the solid metals' calculated surface energies exceed their liquids' measured surface tensions), and were 0.76 J/m² too high on average, most of all on nitrides, SiC and diamond, and their differences were worse than predicting none (1.04 against 0.54 J/m²). The dipole is unchecked. Where two metals' barriers were calculated to differ by 0.65 eV or more, the measured difference was typically a third of that, so a ranking of metals is the calculation's, and may not hold in real contacts. The 25 electron barriers that were calculated at 0.6 eV or less, with 1.5 eV or more for holes, were 0.5 eV too low on average. About a fifth of the library was added after this comparison: most of its magnets, ordered alloys and semimetals, every crystal of over 24 atoms, and those with Pr, Nd or a noble gas. Eleven electron barriers with those metals, seven of them Cr's, were then 0.77 eV off, or 0.43 without Cr on BN, which was 2.2 eV too low. Three more were stopped unfinished.", "properties": {"electron barrier": {"bar": "missed, with an error in a change of substrate of 0.63 eV, against a bar of 0.40 and 1.31 for predicting no change", "least_change_taken_as_resolved": "0.65 eV"}, "hole barrier": {"bar": "missed, with an error in a change of substrate of 0.80 eV, against a bar of 0.40 and 1.71 for predicting no change", "least_change_taken_as_resolved": "0.8 eV"}}, "failed": {"a barrier's change between two metals on one substrate": "an error of 0.44 eV, against a bar of 0.40 and 0.38 for predicting no change", "work of separation": "an error in a change of 1.04 J/m², against a bar of 0.45 and 0.54 for predicting no change"}}, "known_limit": "Against measurements of liquid metals on crystals with a gap, this method's works of separation did worse than predicting no change. They are those of ideal, clean faces, and can be many times the measured ones, above all on diamond, SiC and nitrides.", "warnings": ["Nothing tests how far the two crystals would react in time, or whether this interface could be grown. Other faces, endings or oxygen contents can give very different values."], "substrate": {"formula": "MoSe2", "space_group": "P6_3/mmc", "lattice_lengths_A": [3.31, 3.31, 13.126], "face": "(0001)", "cells_in_the_ending": 1, "outer_planes_before_relaxing": "Se, Mo at 1.7 Å", "on_the_relaxed_bare_face": "each element's outermost atom lies at a depth of 0.0 Å for Se and 1.7 Å for Mo", "hse06_gap_eV": 1.4, "r2scan_rvv10_gap_without_spin_orbit_coupling_eV": 1.0, "spin_orbit_coupling_included": true, "bare_ionisation_energy_eV": 5.4, "bare_electron_affinity_eV": 4.0}, "film": {"formula": "ZrAl3", "space_group": "I4/mmm", "lattice_lengths_A": [3.994, 3.994, 17.179], "face": "(001)", "cells_in_the_ending": 1, "outer_planes_before_relaxing": "ZrAl, Al₂ at 2.2 Å", "on_the_relaxed_bare_face": "each element's outermost atom lies at a depth of 0.0 Å for Al and 0.2 Å for Zr", "note": "The lattice lengths are the unstrained crystal's, and the bare levels the strained film's.", "bare_work_function_eV": 4.26}, "fit": "3 cells of ZrAl₃(001) on 5 of MoSe₂(0001), with [1-10] along [1-100], in 47.4 Å² and 108 atoms; the film is strained by +1.5% and −2.3% in the plane and +0.4% along its normal", "values": {"electron_barrier_eV": 0.42, "hole_barrier_eV": 0.98, "work_of_separation_J_per_m2": 0.83, "shortest_distance_across_A": 2.8, "interface_dipole_eV": -0.15}, "standard_errors": {}, "definitions": {"electron_barrier_eV": "The substrate's conduction edge less the Fermi level.", "hole_barrier_eV": "The Fermi level less the substrate's valence edge.", "work_of_separation_J_per_m2": "The energy to part the interface into two relaxed slabs, with the film still strained.", "shortest_distance_across_A": "The shortest distance between an atom of the substrate and one of the film.", "interface_dipole_eV": "How far joining raises the film's levels against the substrate's, from where a common vacuum level puts them."}, "search": ["the learned potential PET-MAD, with D3's dispersion, relaxed 32 placings of 2 pairs of endings, and has a work of separation of 0.85 J/m² for this one", "MoSe₂ ends, before relaxing and in one cell of its face, in Se, Mo at 1.7 Å", "ZrAl₃ ends, before relaxing and in one cell of its face, in ZrAl, Al₂ at 2.2 Å"], "other_endings": ["in the same DFT with ZrAl₃ ending in Al₂, ZrAl at 2.2 Å, which ranks 0.29 J/m² behind: electron barrier 0.37 eV, hole barrier 1.04 eV, dipole −0.12 eV and work of separation 0.55 J/m², with a bare work function of 4.25 eV for ZrAl₃ and Al–Se nearest across (its joined cell's furthest atom, of Al, moved 0.17 Å)"], "bonding": "shortest distance across 2.80 Å (Zr–Se, the film's atom first); contacts within 1.17 times their covalent radii and 0.7 Å of both atoms' shortest: Zr–Se 6.3 per nm² at 2.80–2.97 Å, Al–Se 2.1 per nm² at 2.80 Å", "structure": {"cell_A": [[0.0, 5.733, 0.0], [-8.275, -2.867, 0.0], [0.0, 0.0, 53.76]], "symbols": "Se Mo Se Se Mo Se Se Mo Se Se Mo Se Se Mo Se Se Mo Se Se Mo Se Se Mo Se Se Mo Se Se Mo Se Se Mo Se Se Mo Se Se Mo Se Se Mo Se Se Mo Se Se Mo Se Se Mo Se Se Mo Se Se Mo Se Se Mo Se Al Al Al Zr Al Al Zr Al Al Al Al Zr Al Al Zr Al Al Al Al Zr Al Al Zr Al Al Al Al Zr Al Al Zr Al Al Al Al Zr Al Al Zr Al Al Al Al Zr Al Al Zr Al", "substrate_atoms": 60, "positions_from_the_learned_potential_A": [[-4.96, 0.96, 6.54], [-6.62, 1.91, 8.19], [-4.96, 0.95, 9.84], [-6.62, 1.91, 13.13], [-4.96, 0.96, 14.79], [-6.62, 1.91, 16.45], [-4.96, 0.96, 19.69], [-6.62, 1.91, 21.35], [-4.96, 0.96, 23.01], [-6.58, 1.95, 26.29], [-4.95, 0.99, 27.99], [-6.66, 1.95, 29.61], [-1.65, 0.96, 6.54], [-3.31, 1.91, 8.19], [-1.65, 0.95, 9.84], [-3.31, 1.91, 13.13], [-1.66, 0.96, 14.79], [-3.31, 1.91, 16.45], [-1.66, 0.96, 19.69], [-3.31, 1.91, 21.35], [-1.66, 0.96, 23.01], [-3.32, 1.95, 26.28], [-1.63, 0.99, 27.89], [-3.23, 1.95, 29.6], [-3.31, 3.82, 6.54], [-4.96, -0.96, 8.19], [-3.31, 3.82, 9.84], [-4.96, -0.96, 13.13], [-3.31, 3.82, 14.79], [-4.96, -0.96, 16.45], [-3.31, 3.82, 19.69], [-4.96, -0.96, 21.35], [-3.31, 3.82, 23.01], [-4.95, -0.91, 26.31], [-3.29, 3.86, 27.94], [-4.94, -0.93, 29.65], [-6.62, -1.91, 6.54], [-8.27, -0.96, 8.19], [-6.62, -1.91, 9.84], [0.0, 1.91, 13.13], [-6.62, -1.91, 14.79], [0.0, 1.91, 16.45], [-6.62, -1.91, 19.69], [0.0, 1.91, 21.35], [-6.62, -1.91, 23.01], [-8.24, -0.93, 26.25], [-6.61, -1.87, 27.95], [-0.02, 1.96, 29.53], [-8.27, 0.96, 6.54], [-1.65, 4.78, 8.19], [-8.27, 0.95, 9.84], [-1.66, 4.78, 13.13], [0.0, 3.82, 14.79], [-1.66, 4.78, 16.45], [0.0, 3.82, 19.69], [-1.66, 4.78, 21.35], [0.0, 3.82, 23.01], [-1.65, 4.8, 26.24], [-8.26, 0.99, 27.89], [-1.61, 4.83, 29.52], [-6.24, 0.51, 47.22], [-0.73, 3.38, 47.22], [-7.62, 1.94, 45.11], [-7.62, -0.93, 45.01], [-0.73, 3.37, 42.97], [-6.24, 0.51, 42.97], [-7.62, -0.93, 40.95], [-7.62, 1.94, 40.84], [-0.72, 3.37, 38.69], [-6.24, 0.51, 38.69], [-7.62, -0.93, 36.58], [-7.63, 1.94, 36.44], [-0.73, 0.51, 34.37], [-6.25, 3.37, 34.41], [-7.57, 1.94, 32.33], [-7.62, -0.93, 32.4], [-3.48, 3.37, 47.22], [-6.24, 3.38, 47.22], [-4.87, -0.93, 45.11], [-4.86, 1.94, 45.01], [-6.25, 3.37, 42.97], [-3.48, 3.37, 42.97], [-4.86, 1.94, 40.95], [-4.86, -0.93, 40.84], [-6.24, 3.37, 38.69], [-3.48, 3.38, 38.69], [-4.86, 1.94, 36.58], [-4.86, -0.93, 36.44], [-6.25, 0.51, 34.41], [-3.47, 0.51, 34.4], [-4.87, -0.93, 32.4], [-4.86, 1.94, 32.41], [-0.73, 0.51, 47.22], [-3.49, 0.51, 47.22], [-2.11, 1.94, 45.11], [-2.11, 4.81, 45.01], [-3.49, 0.5, 42.97], [-0.72, 0.51, 42.97], [-2.1, 4.81, 40.95], [-2.1, 1.94, 40.84], [-3.48, 0.51, 38.69], [-0.72, 0.51, 38.69], [-2.1, 4.81, 36.58], [-2.09, 1.94, 36.44], [-3.47, 3.37, 34.4], [-0.73, 3.37, 34.37], [-2.15, 1.94, 32.3], [-2.11, 4.8, 32.39]], "relaxed_positions_A": [[-4.96, 0.96, 6.54], [-6.62, 1.91, 8.19], [-4.96, 0.95, 9.84], [-6.62, 1.91, 13.13], [-4.96, 0.96, 14.79], [-6.62, 1.91, 16.45], [-4.96, 0.96, 19.69], [-6.62, 1.91, 21.35], [-4.96, 0.96, 23.01], [-6.59, 1.93, 26.27], [-4.96, 0.99, 27.97], [-6.68, 1.93, 29.61], [-1.65, 0.96, 6.54], [-3.31, 1.91, 8.19], [-1.65, 0.95, 9.84], [-3.31, 1.91, 13.13], [-1.66, 0.96, 14.79], [-3.31, 1.91, 16.45], [-1.66, 0.96, 19.69], [-3.31, 1.91, 21.35], [-1.66, 0.96, 23.01], [-3.33, 1.92, 26.25], [-1.64, 0.96, 27.85], [-3.24, 1.94, 29.59], [-3.31, 3.82, 6.54], [-4.96, -0.96, 8.19], [-3.31, 3.82, 9.84], [-4.96, -0.96, 13.13], [-3.31, 3.82, 14.79], [-4.96, -0.96, 16.45], [-3.31, 3.82, 19.69], [-4.96, -0.96, 21.35], [-3.31, 3.82, 23.01], [-4.97, -0.91, 26.29], [-3.3, 3.84, 27.89], [-4.95, -0.95, 29.61], [-6.62, -1.91, 6.54], [-8.27, -0.96, 8.19], [-6.62, -1.91, 9.84], [0.0, 1.91, 13.13], [-6.62, -1.91, 14.79], [0.0, 1.91, 16.45], [-6.62, -1.91, 19.69], [0.0, 1.91, 21.35], [-6.62, -1.91, 23.01], [-8.25, -0.95, 26.21], [-6.63, -1.89, 27.92], [-0.02, 1.93, 29.53], [-8.27, 0.96, 6.54], [-1.65, 4.78, 8.19], [-8.27, 0.95, 9.84], [-1.66, 4.78, 13.13], [0.0, 3.82, 14.79], [-1.66, 4.78, 16.45], [0.0, 3.82, 19.69], [-1.66, 4.78, 21.35], [0.0, 3.82, 23.01], [-1.67, 4.78, 26.2], [-8.29, 0.96, 27.86], [-1.64, 4.79, 29.51], [-6.23, 0.52, 47.25], [-0.72, 3.39, 47.25], [-7.61, 1.95, 45.14], [-7.61, -0.92, 45.04], [-0.72, 3.38, 43.0], [-6.23, 0.52, 43.0], [-7.61, -0.92, 40.98], [-7.61, 1.95, 40.87], [-0.71, 3.38, 38.72], [-6.23, 0.52, 38.72], [-7.61, -0.92, 36.58], [-7.62, 1.95, 36.45], [-0.71, 0.52, 34.38], [-6.23, 3.39, 34.42], [-7.55, 1.96, 32.37], [-7.62, -0.91, 32.32], [-3.47, 3.38, 47.25], [-6.23, 3.39, 47.25], [-4.86, -0.92, 45.14], [-4.85, 1.95, 45.04], [-6.24, 3.38, 43.0], [-3.47, 3.38, 43.0], [-4.85, 1.95, 40.98], [-4.85, -0.92, 40.87], [-6.23, 3.38, 38.72], [-3.47, 3.39, 38.72], [-4.85, 1.95, 36.58], [-4.85, -0.92, 36.46], [-6.23, 0.52, 34.42], [-3.46, 0.51, 34.4], [-4.86, -0.92, 32.41], [-4.85, 1.95, 32.42], [-0.72, 0.52, 47.25], [-3.48, 0.52, 47.25], [-2.1, 1.95, 45.14], [-2.1, 4.82, 45.04], [-3.48, 0.51, 43.0], [-0.71, 0.52, 43.0], [-2.09, 4.82, 40.98], [-2.09, 1.95, 40.87], [-3.47, 0.52, 38.72], [-0.71, 0.52, 38.72], [-2.09, 4.82, 36.58], [-2.08, 1.95, 36.45], [-3.46, 3.39, 34.41], [-0.71, 3.39, 34.38], [-2.14, 1.95, 32.34], [-2.08, 4.81, 32.27]], "largest_force_eV_per_A": 0.03}, "run_times": ["structure search with the learned potential PET-MAD and D3 (108 atoms): 135 s on 16 vCPUs (AMD EPYC).", "r²SCAN+rVV10 potentials and edges of a bulk crystal in our DFT code (6 atoms): 5 s on 16 vCPUs (AMD EPYC).", "HSE06 band edges of a bulk crystal in our DFT code (6 atoms): 9 s on 16 vCPUs (AMD EPYC).", "r²SCAN+rVV10 relaxation of a slab in our DFT code, 5 runs (48 to 108 atoms): 40 to 398 s each on 16 vCPUs (Intel Xeon).", "r²SCAN+rVV10 single point of a slab in our DFT code, 5 runs (48 to 108 atoms): 20 to 477 s each on 16 vCPUs (Intel Xeon)."]}